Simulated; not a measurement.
{"formula": "LuY3O6", "space_group": "C2", "property": "phonon spectrum", "method": {"name": "harmonic phonons by finite displacements in r²SCAN", "program": "The DFT code for the forces and phonopy 4.13 for the interpolation, with our own scripts for the force constants and sums", "known_error": "In our tests of r²SCAN on insulators without moments, the highest optical frequency at Γ, without any longitudinal shift, was typically 1.3% from the measured one (91 crystals) and the entropy at 298 K 1.2% (62), with nine in ten within about 6 and 4%, but one soft polar mode was 30% too low."}, "notes": ["The force constants are from frozen waves at 6 distinct wavevectors, on a superlattice that is at least 18 Å across.", "The LO–TO splitting is from Born charges and ε∞ found by perturbation theory with r²SCAN.", "The optical frequencies at Γ are without the shift of the longitudinal modes.", "The sums over the modes are given whether or not the crystal survives to each temperature, and leave out anharmonicity and thermal expansion.", "An instability between the calculated wavevectors could be missed, as could a weak one to a uniform strain.", "The Debye temperature is that of a Debye spectrum with the same mean frequency, and can lie far from the usual one, which rests on the sound waves.", "The dispersion's lines are in the reciprocal axes of the conventional cell, and run from Γ up to the wave that doubles the primitive cell. A point with * is interpolated, which is least sure for the lowest branches, and can make a real mode imaginary. At ζ = 0 the longitudinal modes have their shift for that direction. Only the lowest and the highest modes are listed, and … stands for the rest.", "Wavevectors q are in the reciprocal axes of the conventional cell.", "The remaining notes are on the crystal's structure and ground state.", "The gap in r²SCAN is typically 20 to 30% too narrow, by our tests."], "values": {"has_imaginary_modes": false, "highest_frequency_cm-1": 622, "optical_frequencies_at_gamma_cm-1": [101, 104, 104, 107, 109, 115, 116, 116, 117, 119, 122, 126, 135, 136, 142, 151, 152, 153, 155, 157, 160, 161, 165, 171, 178, 180, 183, 185, 187, 192, 196, 215, 220, 222, 224, 227, 228, 230, 235, 236, 240, 240, 281, 281, 284, 285, 290, 295, 309, 310, 313, 313, 316, 316, 319, 321, 322, 325, 325, 327, 329, 332, 332, 348, 349, 350, 351, 351, 354, 355, 359, 361, 363, 367, 367, 377, 381, 382, 382, 385, 392, 398, 399, 400, 401, 411, 413, 414, 428, 436, 438, 438, 444, 456, 461, 462, 470, 470, 470, 487, 488, 489, 514, 530, 532, 535, 559, 560, 563, 568, 575, 576, 589, 591, 595, 598, 598], "highest_longitudinal_frequency_at_gamma_cm-1": 622, "frequencies_at_zone_boundary_cm-1": {"q = (0, 0, 1/2)": [62, 68, 75, 82, 94, 95, 104, 104, 107, 116, 116, 118, 126, 128, 129, 131, 135, 138, 141, 148, 149, 150, 151, 157, 158, 163, 164, 166, 172, 176, 183, 188, 197, 202, 209, 213, 219, 222, 234, 235, 238, 250, 250, 256, 265, 266, 271, 273, 284, 291, 292, 293, 299, 303, 303, 311, 312, 313, 319, 324, 325, 328, 330, 330, 335, 337, 344, 346, 353, 356, 356, 357, 360, 366, 373, 375, 377, 378, 379, 380, 388, 388, 393, 394, 398, 401, 404, 407, 407, 412, 416, 418, 440, 443, 453, 456, 465, 465, 469, 470, 478, 482, 485, 485, 522, 524, 536, 537, 552, 555, 564, 566, 574, 579, 581, 584, 597, 601, 610, 612], "q = (1/2, 1/2, 1/2)": [62, 67, 75, 81, 92, 96, 105, 108, 111, 113, 116, 119, 126, 126, 127, 131, 132, 137, 143, 147, 148, 150, 153, 155, 158, 161, 163, 170, 173, 179, 185, 189, 197, 202, 208, 213, 215, 218, 232, 236, 244, 246, 253, 261, 263, 265, 268, 269, 280, 289, 294, 298, 299, 302, 307, 307, 311, 311, 321, 321, 327, 329, 330, 332, 337, 338, 347, 348, 353, 355, 357, 358, 361, 364, 372, 375, 376, 377, 379, 382, 388, 390, 393, 394, 399, 399, 404, 405, 407, 409, 418, 418, 442, 442, 455, 456, 461, 464, 469, 471, 480, 482, 484, 485, 522, 524, 535, 537, 553, 554, 566, 568, 575, 575, 582, 583, 600, 601, 608, 612], "q = (1, 0, 1/2)": [63, 67, 76, 80, 91, 98, 106, 107, 112, 112, 116, 118, 120, 128, 129, 132, 135, 137, 139, 147, 148, 149, 154, 155, 156, 162, 170, 172, 173, 176, 187, 190, 192, 200, 212, 213, 214, 220, 222, 240, 246, 253, 254, 256, 260, 264, 270, 272, 283, 290, 293, 295, 299, 303, 306, 308, 310, 314, 321, 322, 326, 328, 329, 330, 336, 336, 345, 345, 353, 355, 357, 357, 361, 365, 374, 374, 377, 378, 379, 380, 388, 389, 392, 395, 399, 400, 404, 406, 408, 411, 417, 417, 441, 443, 453, 455, 464, 465, 470, 471, 480, 482, 483, 485, 521, 526, 534, 539, 550, 557, 563, 566, 576, 577, 582, 582, 599, 600, 610, 612], "q = (1/2, 1/2, 0)": [64, 65, 78, 78, 94, 95, 106, 111, 113, 114, 115, 118, 119, 122, 128, 130, 136, 138, 141, 144, 148, 152, 154, 156, 159, 161, 166, 169, 174, 178, 182, 187, 199, 202, 208, 211, 220, 220, 232, 234, 241, 248, 253, 258, 259, 264, 270, 273, 286, 287, 291, 299, 302, 303, 305, 306, 310, 313, 319, 320, 326, 327, 332, 333, 337, 339, 347, 349, 352, 354, 358, 358, 361, 361, 371, 372, 377, 378, 380, 381, 387, 389, 392, 392, 399, 400, 405, 407, 410, 410, 418, 419, 441, 442, 455, 457, 463, 464, 466, 470, 481, 482, 484, 485, 523, 524, 537, 538, 552, 552, 567, 567, 576, 576, 580, 583, 600, 600, 610, 610], "q = (1, 0, 0)": [88, 89, 90, 92, 94, 99, 101, 102, 103, 104, 109, 109, 112, 113, 115, 126, 130, 131, 131, 134, 153, 155, 158, 159, 166, 171, 172, 179, 183, 183, 188, 194, 197, 199, 209, 214, 218, 222, 226, 230, 232, 235, 251, 258, 266, 266, 273, 273, 274, 284, 287, 287, 292, 295, 301, 307, 310, 311, 314, 318, 322, 324, 329, 330, 331, 335, 339, 346, 348, 350, 361, 361, 364, 371, 372, 375, 376, 377, 377, 384, 389, 392, 393, 394, 397, 398, 409, 411, 412, 423, 424, 425, 430, 437, 449, 452, 467, 471, 472, 476, 480, 481, 481, 487, 514, 518, 520, 558, 559, 561, 562, 569, 570, 571, 586, 589, 595, 610, 611, 615]}, "dispersion_cm-1": {"(ζ, 0, 0)": {"ζ = 0": [0, 0, 0, 101, 104, 104, 107, 109, 115, 116, 117, 117, 119, 122, 127, 135, 136, "…", 591, 595, 597, 598, 621], "ζ = 1/2*": [53, 54, 90, 95, 98, 100, 102, 106, 109, 111, 114, 116, 118, 123, 128, "…", 590, 595, 602, 607, 618], "ζ = 1": [88, 89, 90, 92, 94, 99, 101, 102, 103, 105, 109, 109, 112, 113, 115, "…", 589, 595, 610, 611, 615]}, "(0, ζ, 0)": {"ζ = 0": [0, 0, 0, 101, 104, 104, 107, 109, 115, 116, 117, 117, 119, 122, 127, 135, 136, 142, "…", 591, 595, 598, 598, 618], "ζ = 1/2*": [53, 55, 90, 94, 98, 102, 102, 104, 109, 113, 113, 115, 118, 120, 128, 129, 135, "…", 592, 593, 603, 609, 614], "ζ = 1": [88, 89, 90, 92, 94, 99, 101, 102, 103, 105, 109, 109, 112, 113, 115, "…", 589, 595, 610, 611, 615]}, "(0, 0, ζ)": {"ζ = 0": [0, 0, 0, 101, 104, 104, 107, 109, 115, 116, 117, 117, 119, 122, 127, 135, 136, "…", 591, 595, 597, 598, 622], "ζ = 1/4*": [35, 39, 68, 90, 99, 102, 103, 105, 111, 116, 117, 120, 122, 127, 130, "…", 587, 595, 601, 604, 618], "ζ = 1/2": [62, 68, 75, 82, 94, 95, 104, 104, 107, 116, 116, 118, 126, 128, 129, 131, 135, "…", 584, 597, 601, 610, 612]}}, "density_of_states": {"bin_width_cm-1": 40, "percent_of_modes": [0, 2, 8, 11, 7, 6, 6, 9, 10, 11, 6, 7, 3, 4, 6, 2]}, "mean_frequency_cm-1": 319, "mean_frequency_by_element_cm-1": {"Lu": 140, "Y": 200, "O": 408}, "debye_temperature_of_the_mean_frequency_K": 611, "widest_gap_cm-1": 25, "branch_groups": [{"branches": 104, "range_cm-1": [0, 489], "kinetic_energy_percent": {"O": 55, "Y": 34, "Lu": 11}}, {"branches": 16, "range_cm-1": [514, 622], "kinetic_energy_percent": {"O": 95}}], "zero_point_energy_meV_per_atom": 59.2, "vibrational_free_energy_meV_per_atom": {"50 K": 59, "100 K": 58, "200 K": 49, "298 K": 31, "600 K": -59, "1000 K": -235}, "vibrational_entropy_J_per_K_mol_atoms": {"50 K": 1.1, "100 K": 4.6, "200 K": 13.0, "298 K": 20.3, "600 K": 35.8, "1000 K": 48.1}, "isochoric_heat_capacity_J_per_K_mol_atoms": {"50 K": 2.7, "100 K": 8.1, "200 K": 16.3, "298 K": 20.1, "600 K": 23.5, "1000 K": 24.4}, "isochoric_specific_heat_at_298_K_J_per_g_K": 0.374, "mean_on_site_force_constant_N_per_m": {"Lu": 254, "Y": 251, "O": 168}, "rms_displacement_along_one_axis_at_298_K_Å": {"Lu": 0.061, "Y": 0.063, "O": 0.074}, "rms_displacement_along_one_axis_at_0_K_Å": {"Lu": 0.029, "Y": 0.034, "O": 0.054}, "rms_displacement_by_axis_at_298_K_Å": {"Lu": {"a": 0.061, "b": 0.061, "c": 0.061}, "Y": {"a": 0.063, "b": 0.063, "c": 0.063}, "O": {"a": 0.074, "b": 0.074, "c": 0.074}}}, "structure": {"cell": {"a": 14.913, "b": 10.548, "c": 10.543, "beta": 134.99}, "sites": [["Lu", "2a", 0, 0, 0], ["Lu", "2a", 0, 0.498, 0], ["Lu", "4c", 0.249, 0.2819, 0.2166], ["Y", "2b", 0, 0.0636, 0.5], ["Y", "2b", 0, 0.5656, 0.5], ["Y", "4c", 0.0009, 0.2808, 0.2478], ["Y", "4c", 0.0005, 0.7827, 0.7504], ["Y", "4c", 0.2174, 0.5319, 0.4671], ["Y", "4c", 0.2187, 0.0319, 0.969], ["Y", "4c", 0.249, 0.7819, 0.2809], ["O", "4c", 0.0959, 0.6501, 0.2038], ["O", "4c", 0.0981, 0.4119, 0.4879], ["O", "4c", 0.0995, 0.1517, 0.995], ["O", "4c", 0.1017, 0.9104, 0.7087], ["O", "4c", 0.128, 0.9249, 0.2778], ["O", "4c", 0.1285, 0.423, 0.9793], ["O", "4c", 0.1301, 0.1409, 0.4787], ["O", "4c", 0.1305, 0.6427, 0.7814], ["O", "4c", 0.1395, 0.8818, 0.0202], ["O", "4c", 0.1409, 0.1842, 0.7626], ["O", "4c", 0.1417, 0.3798, 0.2587], ["O", "4c", 0.1432, 0.6863, 0.5239]], "relaxed_in": "r²SCAN", "starting_structure": "a guess, made by putting other elements into another crystal's structure, and relaxing or resizing it with learned potentials"}, "ground_state": {"method": "r²SCAN", "program": "dft", "energy_above_hull_meV_per_atom": 2, "magnetic_order": "none"}, "notes_on_the_results": {"notes": ["The zone's boundary is listed only where a wave doubles the cell. The softest mode there has 52% of its kinetic energy on Lu, 35% on Y and 13% on O, and moves the atoms mostly along a. Lu moves furthest."]}, "run_times": {"this_property": ["r²SCAN single point, 548 runs: from 13 s (40 atoms, 32 k-points) to 1.9 min (80 atoms, 16 k-points) on 16 vCPUs, summing to 6.9 h.", "r²SCAN DFPT permittivity and Born charges with their ground state (40 atoms, 24 k-points, further k-points of its own for the field's response): 58 s on 16 vCPUs (AMD EPYC).", "phonopy, phonon spectrum and thermal properties from given force constants (40 atoms): 43 s on 4 vCPUs (Intel Xeon).", "phonopy, phonon density of states from given force constants (40 atoms): 12 s on 4 vCPUs (Intel Xeon).", "phonopy, phonon dispersion from given force constants (40 atoms): 2 s on 4 vCPUs (Intel Xeon).", "Together these used 110 vCPU-hours."]}}